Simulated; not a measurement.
{"series": "Adsorption of the compounds MCp2 on fluorinated wurtzite ZnO(10-10), with 11.9 F per nm²", "what_changes": "the central atom M", "about": "These values are gathered from the members' own records, and the series may have further members that aren't given here. A pair of members is compared in the methods that have both. The methods disagree on it if two put it in opposite orders, each by more than any stated margin, and it's otherwise too close to tell if one is within that margin. Signs are counted likewise. A percentage is null where the mean size is within the margin. Agreement between methods doesn't show that they're right.", "quantities": [{"quantity": "adsorption energy, in eV", "methods_and_checks": ["Plane-wave PAW DFT, with one adsorbate in a periodic slab's cell. A learned potential proposed the poses, r²SCAN+rVV10 relaxed the best, and the other functionals took its lowest structure, which they relaxed again on metals and left as it was elsewhere, so another form may be lower in them. Each value is for the lowest structure found in which the adsorbate stays whole, counted from the clean slab and the free adsorbate, and is negative for binding. A member that reacted in every start, or in effect in its lowest structure, is missing. Reactions weren't searched for and no barrier was calculated, so a member with no remark on a lower product may be only metastable too. Members can also differ in their cell, as each one's coverage shows, and unlike surfaces in their slab's thickness and in how fully they're ended."], "members": [{"member": "MgCp2", "note": "0.7 per nm²; Mg bonded to the surface's F at 2.01 Å, with 3 Mg–C bonds much stretched, with 1 Zn–O bond of the slab opened; counted from a metastable form of the clean slab; the search also met a lower product of a reaction, at -2.64 eV in r²SCAN+rVV10; its class is unchecked against measurements; its own record has a doubt", "r²SCAN+rVV10": -1.7, "rev-vdW-DF2": -1.52, "RPBE-D3": -1.55, "HSE06-D3": -1.65}, {"member": "CoCp2", "note": "0.7 per nm²; no bond to the surface; counted from a metastable form of the clean slab; on a denser k-mesh than usual; this state may have a partly filled band, so its energy may depend more than usual on the coverage; its class is unchecked against measurements; its own record has a doubt", "r²SCAN+rVV10": -1.92, "rev-vdW-DF2": -2.17, "RPBE-D3": -2.13}, {"member": "RuCp2", "note": "0.7 per nm²; Ru bonded to the surface's Zn at 2.60 Å, with 1 Zn–O bond of the slab opened; counted from a metastable form of the clean slab; its class is unchecked against measurements", "r²SCAN+rVV10": -1.32, "rev-vdW-DF2": -1.13, "RPBE-D3": -1.22, "HSE06-D3": -1.15, "ωB97M-V": -1.26}], "agreement": {"margin": 0.05, "all methods": {"on_each_member's_sign": {"agree": 3, "disagree": 0}, "on_each_pair's_order": {"agree": 3, "disagree": 0}}, "rev-vdW-DF2 against r²SCAN+rVV10": {"on_each_member's_sign": {"agree": 3, "disagree": 0}, "on_each_pair's_order": {"agree": 3, "disagree": 0}, "mean_difference": 0.04, "mean_absolute_difference_as_percent_of_the_mean_size": 12.6, "mean_absolute_difference_in_changes_between_members_as_percent_of_their_mean_size": 73.3}, "RPBE-D3 against r²SCAN+rVV10": {"on_each_member's_sign": {"agree": 3, "disagree": 0}, "on_each_pair's_order": {"agree": 3, "disagree": 0}, "mean_difference": 0.0133, "mean_absolute_difference_as_percent_of_the_mean_size": 9.3, "mean_absolute_difference_in_changes_between_members_as_percent_of_their_mean_size": 60.0}, "HSE06-D3 against r²SCAN+rVV10": {"on_each_member's_sign": {"agree": 2, "disagree": 0}, "on_each_pair's_order": {"agree": 1, "disagree": 0}, "mean_difference": 0.11, "mean_absolute_difference_as_percent_of_the_mean_size": 7.3, "mean_absolute_difference_in_changes_between_members_as_percent_of_their_mean_size": 31.6}}}]}